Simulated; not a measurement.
{"title": "Ordered monolayers of R–PO(OH)₂ (R = benzyl) on bare rutile SnO₂(110)", "method": "Plane-wave PAW DFT in VASP 6.6.1, at 0 K with no vibrations. rev-vdW-DF2 relaxed the structures, and r²SCAN+rVV10, optB88-vdW and BEEF-vdW are single points on those. The three vdW-DFs use VASP's recommended PAW datasets at 500 eV, and r²SCAN+rVV10 harder ones at 600 eV. The single points have real-space projectors, a dipole correction and on a metal a finer mesh of k-points than the relaxations. Smearing is Gaussian, of 0.15 eV on a metal and otherwise 0.03, and energies are extrapolated to none. At each density, rigid molecules with extended chains were packed from random starts, the learned potential PET-MAD-S with D3 relaxed and varied the best of those, and DFT relaxed the lowest few. The free molecule is the lowest of up to four conformers, with its chain extended. A second search on the potential began from the lowest arrangements of the heads and their protons that it had found with ethyl tails.", "known_errors": "This kind of calculation missed our marks against measured monolayers, each of which was compared at its measured density, or else at the one with the lowest energy per molecule. For 33 layers the change of work function was off by 0.5 to 0.6 eV (69 to 87%, by the functional), mostly too negative, which is about as poor as guessing one value. Only 8 of those were measured from a clean face, and there rev-vdW-DF2 was off by 0.4 eV (56%). The tilts of 22 were off by 23° (109%), mostly too large. The thicknesses of 13 were off by 18%, and the densities of 18 by 19%, both mostly too small. The energies are unchecked. A second, harder search of 55 random layers found a packing over 0.1 eV lower for 3 of them, by up to 0.3 eV (16%). It moved their changes of work function, which depend strongly on the packing, by about 0.14 eV (12%) on average, and by up to 1.6 eV. Finer k-points moved 16 layers' energies by at most 0.02 eV (0.3% on average). The layer is a perfect crystal with at most three molecules in its cell, on a flat face. So small a cell can space the heads unevenly, which overstates a layer's crowding. A real layer has disordered chains, domains and pinholes, and may rebuild the face, as thiolates do on Cu, Ag and Au by binding adatoms. The search started from the stated form of the head, with acidic protons free to move, so another form may be lower. No barrier to forming the layer, or to its falling apart, was calculated. The energies leave out the entropy that a gas loses on binding, and any solvent, so they don't by themselves say which density forms. ", "face": {"name": "bare rutile SnO₂(110)", "made": "The slab was cut from the bulk crystal, with 4 trilayers, of which the lowest 2 are held. Its back is bare and relaxed. It keeps the lattice constants of r²SCAN+rVV10, and was relaxed again in each layer's own cell.", "caveat": "Binding on this face changes with the number of layers. On the bare slab, split water is bound about 0.1 eV (6%) more weakly than with five or six."}, "molecule": {"formula": "C₇H₉O₃P", "smiles": "OP(=O)(O)Cc1ccccc1", "R": "benzyl"}, "equation": "R–PO(OH)₂ → RPO₃H* + H*", "notation": "* marks what is on the face, and a negative energy is downhill from the clean face and the gas. The H* is on one of the face's anions. A tilt is from the face's normal, and the thickness runs from the clean face's highest atom to each molecule's highest, both other than H, and is averaged over the cell's molecules. The change of work function is that of the vacuum level over the face, against that under the slab. It leaves out band bending.", "layers": [{"molecules_per_nm²": 4.66, "area_per_molecule_Å²": 21.5, "molecules_in_the_cell": 2, "k_points": "3×3", "energy_of_the_equation_per_molecule_eV": {"rev-vdW-DF2": -2.81, "r²SCAN+rVV10": -3.15, "optB88-vdW": -3.12, "BEEF-vdW": -2.22}, "energy_per_area_in_rev-vdW-DF2_eV_per_nm²": -13.1, "change_of_work_function_eV": {"rev-vdW-DF2": -1.28, "r²SCAN+rVV10": -0.91, "optB88-vdW": -1.29, "BEEF-vdW": -1.17}, "tilt_of_each_tail_degrees": [12, 16], "thickness_Å": 7.6, "each_molecule's_bonds_to_the_face_Å": ["none", "O–Sn 2.07, O–Sn 2.09"], "packings_relaxed_with_the_potential": 476, "DFT's_other_packings_above_it_eV_per_molecule": [0.01, 0.12], "doubts": ["Some of these results are doubtful; see the notes after them."], "notes_on_the_results": {"doubts": ["Not every molecule has a bond to the face, going by distances.", "A proton has passed between the cell's heads, which hold 0 and 2 acidic H, so the equation gives only their average form.", "The layer closes the slab's gap, so electrons pass between the molecules and the slab. These functionals' gaps are too small, so the change of work function may be far off: for a thiol on SnO₂ that transfer made about 1 eV (40%) of it."]}}, {"molecules_per_nm²": 3.11, "area_per_molecule_Å²": 32.2, "molecules_in_the_cell": 2, "k_points": "2×3", "energy_of_the_equation_per_molecule_eV": {"rev-vdW-DF2": -3.54, "r²SCAN+rVV10": -4.0, "optB88-vdW": -3.82, "BEEF-vdW": -2.94}, "energy_per_area_in_rev-vdW-DF2_eV_per_nm²": -11.0, "change_of_work_function_eV": {"rev-vdW-DF2": -1.54, "r²SCAN+rVV10": -1.58, "optB88-vdW": -1.54, "BEEF-vdW": -1.47}, "tilt_of_each_tail_degrees": [66, 44], "thickness_Å": 5.8, "each_molecule's_bonds_to_the_face_Å": ["O–Sn 2.10", "O–Sn 2.08, O–Sn 2.10"], "packings_relaxed_with_the_potential": 479, "DFT's_other_packings_above_it_eV_per_molecule": [0.01, 0.04], "doubts": ["Some of these results are doubtful; see the notes after them."], "notes_on_the_results": {"doubts": ["A proton has passed between the cell's heads, which hold 0 and 2 acidic H, so the equation gives only their average form."]}}, {"molecules_per_nm²": 2.33, "area_per_molecule_Å²": 42.9, "molecules_in_the_cell": 1, "k_points": "3×3", "energy_of_the_equation_per_molecule_eV": {"rev-vdW-DF2": -3.99, "r²SCAN+rVV10": -4.56, "optB88-vdW": -4.24, "BEEF-vdW": -3.4}, "energy_per_area_in_rev-vdW-DF2_eV_per_nm²": -9.3, "change_of_work_function_eV": {"rev-vdW-DF2": -1.04, "r²SCAN+rVV10": -0.97, "optB88-vdW": -1.04, "BEEF-vdW": -0.94}, "tilt_of_each_tail_degrees": [61], "thickness_Å": 5.0, "each_molecule's_bonds_to_the_face_Å": ["O–Sn 2.06, O–Sn 2.07"], "packings_relaxed_with_the_potential": 240, "DFT's_other_packings_above_it_eV_per_molecule": [0.0, 0.05], "notes_on_the_results": {"doubts": ["Protons moved as it relaxed. In each cell the molecules have given 2 to the face, where by the equation they give 1. The values are of the relaxed structure."]}}], "between_the_densities": {"molecules_per_nm²_with_the_lowest_energy_per_molecule": {"rev-vdW-DF2": 2.33, "r²SCAN+rVV10": 2.33, "optB88-vdW": 2.33, "BEEF-vdW": 2.33}, "one_density_is_within_0.05_eV_of_the_lowest_in_every_method": true, "energy_of_each_added_molecule_eV": {"from 2.33 to 3.11 per nm²": {"rev-vdW-DF2": -2.2, "r²SCAN+rVV10": -2.3, "optB88-vdW": -2.6, "BEEF-vdW": -1.6}, "from 3.11 to 4.66 per nm²": {"rev-vdW-DF2": -1.3, "r²SCAN+rVV10": -1.4, "optB88-vdW": -1.7, "BEEF-vdW": -0.8}}, "note": "An added molecule's energy is a small difference between two layers, which magnifies their errors several times."}, "structure_of_one_layer": {"molecules_per_nm²": 3.11, "cell_Å": [[7.864, 5.499, 0.0], [-3.845, 5.499, 0.0], [0.0, 0.0, 42.0]], "atoms_Å": ["O 5.94 8.25 1.00 held", "Sn 7.86 5.50 2.57 held", "Sn -0.61 3.67 2.16 held", "O 0.59 1.94 2.29 held", "O -1.82 5.39 2.29 held", "O 5.94 8.25 3.62 held", "O 7.86 5.50 4.56 held", "Sn 5.94 8.25 5.63 held", "Sn 1.31 0.92 5.90 held", "O -1.37 4.74 5.74 held", "O 0.14 2.59 5.75 held", "O 7.86 5.50 7.17 held", "O 5.94 8.24 7.77", "Sn 7.87 5.50 9.25", "Sn -0.60 3.67 9.09", "O 0.57 1.98 9.19", "O -1.78 5.35 9.17", "O 5.95 8.27 10.43", "O 4.09 11.00 11.32", "Sn 5.94 8.23 12.49", "Sn 1.36 0.92 12.69", "O -1.34 4.71 12.67", "O 0.12 2.56 12.60", "O 7.79 5.51 13.98", "O 0.70 4.58 1.00 held", "Sn 2.62 1.83 2.57 held", "Sn 2.01 5.50 2.16 held", "O 3.22 3.77 2.29 held", "O 0.80 7.23 2.29 held", "O 0.70 4.58 3.62 held", "O 2.62 1.83 4.56 held", "Sn 0.70 4.58 5.63 held", "Sn 3.93 2.75 5.90 held", "O 1.25 6.58 5.74 held", "O 2.76 4.42 5.75 held", "O 2.62 1.83 7.17 held", "O 0.70 4.58 7.78", "Sn 2.62 1.83 9.25", "Sn 2.01 5.49 9.11", "O 3.18 3.81 9.19", "O 0.83 7.18 9.17", "O 0.69 4.58 10.48", "O -1.21 7.30 11.30", "Sn 0.73 4.54 12.58", "Sn 3.93 2.72 12.66", "O 1.28 6.54 12.64", "O 2.79 4.42 12.55", "O 2.62 1.88 13.97", "O 3.32 6.41 1.00 held", "Sn 5.24 3.67 2.57 held", "Sn 4.63 7.33 2.16 held", "O 5.84 5.60 2.29 held", "O 3.42 9.06 2.29 held", "O 3.32 6.41 3.62 held", "O 5.24 3.67 4.56 held", "Sn 3.32 6.42 5.63 held", "Sn 6.55 4.58 5.90 held", "O 3.87 8.41 5.74 held", "O 5.38 6.25 5.75 held", "O 5.24 3.67 7.17 held", "O 3.32 6.41 7.77", "Sn 5.24 3.66 9.24", "Sn 4.63 7.33 9.10", "O 5.81 5.64 9.22", "O 3.45 9.02 9.20", "O 3.31 6.41 10.44", "O 1.37 9.12 11.30", "Sn 3.34 6.39 12.52", "Sn 6.56 4.58 12.54", "O 3.87 8.40 12.45", "O 5.40 6.24 12.40", "O 5.27 3.71 13.95", "O 0.84 4.44 14.67", "P 0.14 5.09 15.87", "O -1.37 4.64 15.92", "O 0.13 6.64 15.87", "C 0.97 4.61 17.38", "C 0.53 3.29 17.97", "C -0.32 3.27 19.09", "C -0.70 2.07 19.67", "C -0.26 0.86 19.13", "C 0.56 0.86 18.01", "C 0.95 2.07 17.42", "H -0.51 7.00 15.07", "H 0.79 5.43 18.09", "H 2.05 4.60 17.15", "H -0.66 4.22 19.51", "H -1.36 2.07 20.55", "H -0.57 -0.09 19.59", "H 0.91 -0.08 17.57", "H 1.61 2.07 16.55", "O 3.62 6.48 14.59", "P 4.35 7.62 15.36", "O 3.45 8.81 15.66", "O 5.65 8.12 14.57", "C 5.17 6.88 16.79", "C 4.39 6.11 17.82", "C 4.56 4.72 17.92", "C 3.95 4.01 18.96", "C 3.16 4.68 19.90", "C 2.97 6.06 19.79", "C 3.57 6.77 18.75", "H 6.25 9.31 15.38", "H 5.70 7.73 17.27", "H 5.95 6.24 16.35", "H 5.20 4.20 17.20", "H 4.09 2.93 19.02", "H 2.69 4.12 20.71", "H 2.35 6.58 20.52", "H 3.43 7.85 18.67", "H 7.95 4.90 14.75", "H 5.83 3.34 14.72"]}, "run_times": ["rev-vdW-DF2 relaxation of a molecule in VASP, with the learned potential PET-MAD-S choosing the steps, 4 runs (20 atoms): 367 to 584 s each on 32 vCPUs (AMD EPYC).", "single points of a molecule in VASP, in rev-vdW-DF2, optB88-vdW, BEEF-vdW (20 atoms): 721 s on 32 vCPUs (AMD EPYC).", "single points of a molecule in VASP, in r²SCAN+rVV10 (20 atoms): 303 s on 32 vCPUs (AMD EPYC).", "search over packings with the learned potential PET-MAD-S and D3, 20 runs (74 to 112 atoms): 722 to 1,959 s each on 32 vCPUs (AMD EPYC, Intel Xeon).", "rev-vdW-DF2 relaxation in VASP, with the learned potential PET-MAD-S choosing the steps, 12 runs (68 to 112 atoms): 635 to 3,940 s each on 32 vCPUs (AMD EPYC, Intel Xeon).", "rev-vdW-DF2 relaxation in VASP, with the learned potential PET-MAD-S choosing the steps, 4 runs (48 atoms): 597 to 831 s each on 16 vCPUs (AMD EPYC, Intel Xeon).", "single points in VASP, in rev-vdW-DF2, optB88-vdW, BEEF-vdW, 4 runs (68 to 112 atoms): 842 to 2,284 s each on 32 vCPUs (AMD EPYC, Intel Xeon).", "single points in VASP, in r²SCAN+rVV10, 5 runs (48 to 112 atoms): 1,171 to 3,946 s each on 32 vCPUs (AMD EPYC).", "single points in VASP, in rev-vdW-DF2, with spin, 3 runs (68 to 112 atoms): 373 to 1,097 s each on 32 vCPUs (AMD EPYC, Intel Xeon).", "single points in VASP, in rev-vdW-DF2, optB88-vdW, BEEF-vdW (48 atoms): 855 s on 16 vCPUs (Intel Xeon).", "search over packings with the learned potential PET-MAD-S and D3, 10 runs (61 to 68 atoms): 212 to 870 s each on 16 vCPUs (AMD EPYC, Intel Xeon)."]}